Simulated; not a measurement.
{"material": "Pbcn MgTe₂O₅(010) on P-3m1 Pd₃P₂S₈(0001)", "family": "junctions of semiconductors and insulators", "design": {"substrate": "Pd3P2S8", "film": "MgTe2O5", "fit": 1}, "method": "One abrupt interface between two stoichiometric slabs in vacuum, at 0 K, with the film strained to the substrate. Indices are on the axes of each space group's standard setting. Each crystal was relaxed beforehand in r²SCAN+rVV10 in VASP. The learned potential PET-MAD ranked its faces and endings, and with D3 chose the arrangement, and but for magnetic metals and some other magnets set the film's thinning and inner displacements and each slab's far face, which DFT holds as they are. r²SCAN+rVV10 in our DFT code (PAW, 480 eV, dipole correction) relaxed up to 6 Å on each side of the interface, and the same atoms of each slab alone, for up to three pairs of endings. The values are those of the pair with the highest work of separation less the cost of its two cuts, which is the potential's less what the bare slabs gain in DFT. Band edges are those of the unstrained bulk crystals in HSE06, plus any spin–orbit shift from r²SCAN in VASP, lined up by the atoms' potentials in each slab's middle, and followed to the interface along any field there.", "check_against_measurements": {"summary": "The valence offsets were compared with published measurements on 103 pairs, whatever face was measured, and the conduction offsets on 40, many of them derived from measured gaps. They were 0.91 and 0.93 eV off (root mean square). Half of the valence offsets were within 0.38 eV, but 19 missed by over 1 eV, and the worst by 3.9 eV. Sorted afterwards, those with a face that is said to be made neutral by a partly filled plane, or with a warning of a field, did no better than predicting no change, and those with a gap of over 6 eV were about 1.2 eV off. The work and the dipole are unchecked. About a fifth of the library was added after this comparison: most of its magnets, ordered alloys and semimetals, every crystal of over 24 atoms, and those with Pr, Nd or a noble gas.", "properties": {"valence offset": {"bar": "missed, with a mean error in a change of 0.92 eV, against a bar of 0.35 and 1.76 for predicting no change", "least_change_taken_as_resolved": "0.95 eV"}, "conduction offset": {"bar": "missed, with a mean error in a change of 0.70 eV, against a bar of 0.35 and 1.42 for predicting no change", "least_change_taken_as_resolved": "0.95 eV"}}}, "warnings": ["Only those faces of MgTe₂O₅ that have small cells were tried, so it may have one of lower energy.", "Nothing tests how far the two crystals would react in time, or whether this interface could be grown. Other faces, endings or oxygen contents can give very different values."], "substrate": {"formula": "Pd3P2S8", "space_group": "P-3m1", "lattice_lengths_A": [6.863, 6.863, 7.261], "face": "(0001)", "cells_in_the_ending": 1, "outer_planes_before_relaxing": "S, P at 1.9 Å, S₃ at 3.0 Å", "on_the_relaxed_bare_face": "each element's outermost atom lies at a depth of 0.0 Å for S, 1.9 Å for P and 4.3 Å for Pd", "hse06_gap_eV": 2.52, "r2scan_rvv10_gap_without_spin_orbit_coupling_eV": 1.69, "spin_orbit_coupling_included": true, "bare_ionisation_energy_eV": 7.01, "bare_electron_affinity_eV": 4.49}, "film": {"formula": "MgTe2O5", "space_group": "Pbcn", "lattice_lengths_A": [7.217, 10.587, 5.939], "face": "(010)", "cells_in_the_ending": 1, "outer_planes_before_relaxing": "MgO₃, Te₂ at 1.0 Å, O₂ at 1.6 Å, O₂ at 2.5 Å", "on_the_relaxed_bare_face": "each element's outermost atom lies at a depth of 0.0 Å for O, 0.4 Å for Mg and 1.1 Å for Te", "note": "The lattice lengths are the unstrained crystal's, and the bare levels the strained film's.", "hse06_gap_eV": 3.27, "r2scan_rvv10_gap_without_spin_orbit_coupling_eV": 2.68, "spin_orbit_coupling_included": true, "bare_ionisation_energy_eV": 6.4, "bare_electron_affinity_eV": 3.13}, "fit": "2 cells of MgTe₂O₅(010) on 2 of Pd₃P₂S₈(0001), with [100] along [11-20], in 81.6 Å² and 206 atoms; the film is strained by +0.1% and −4.9% in the plane and +0.9% along its normal", "values": {"valence_offset_eV": 1.54, "conduction_offset_eV": 2.28, "work_of_separation_J_per_m2": 0.13, "shortest_distance_across_A": 2.8, "interface_dipole_eV": 0.92, "alignment": "staggered (type II), with the lower conduction edge in Pd₃P₂S₈ and the higher valence edge in MgTe₂O₅"}, "standard_errors": {}, "definitions": {"valence_offset_eV": "The film's valence edge less the substrate's.", "conduction_offset_eV": "The film's conduction edge less the substrate's.", "work_of_separation_J_per_m2": "The energy to part the interface into two relaxed slabs, with the film still strained.", "shortest_distance_across_A": "The shortest distance between an atom of the substrate and one of the film.", "interface_dipole_eV": "How far joining raises the film's levels against the substrate's, from where a common vacuum level puts them."}, "search": ["the learned potential PET-MAD, with D3's dispersion, relaxed 32 placings, and has a work of separation of 0.18 J/m² for this one", "Pd₃P₂S₈ ends, before relaxing and in one cell of its face, in S, P at 1.9 Å, S₃ at 3.0 Å", "MgTe₂O₅ ends, before relaxing and in one cell of its face, in MgO₃, Te₂ at 1.0 Å, O₂ at 1.6 Å, O₂ at 2.5 Å"], "other_endings": [], "bonding": "shortest distance across 2.80 Å (Mg–S, the film's atom first); contacts within 1.17 times their covalent radii and 0.7 Å of both atoms' shortest: Mg–S 2.5 per nm² at 2.80–2.84 Å", "structure": {"cell_A": [[6.863, 0.0, 0.0], [0.0, 11.887, 0.0], [0.0, 0.0, 60.48]], "symbols": "S P S S S Pd Pd Pd S S S P S S P S S S Pd Pd Pd S S S P S S P S S S Pd Pd Pd S S S P S S P S S S Pd Pd Pd S S S P S S P S S S Pd Pd Pd S S S P S S P S S S Pd Pd Pd S S S P S Mg O O O Te Te O O O O Te Te O O O Mg Mg O O O Te Te O O O O Te Te O O O Mg Mg O O O Te Te O O O O Te Te O O O Mg Mg O O O Te Te O O O O Te Te O O O Mg Mg O O O Te Te O O O O Te Te O O O Mg Mg O O O Te Te O O O O Te Te O O O Mg Mg O O O Te Te O O O O Te Te O O O Mg Mg O O O Te Te O O O O Te Te O O O Mg", "substrate_atoms": 78, "positions_from_the_learned_potential_A": [[3.43, 1.98, 7.75], [3.43, 1.99, 9.65], [3.43, 3.82, 10.72], [1.84, 1.07, 10.72], [5.02, 1.07, 10.72], [5.15, 2.98, 12.08], [1.71, 2.98, 12.07], [6.86, 5.94, 12.07], [0.0, 2.13, 13.42], [1.58, 4.88, 13.42], [5.28, 4.88, 13.43], [-0.0, 3.96, 14.49], [3.43, 1.98, 15.01], [-0.0, 3.96, 16.39], [3.43, 1.98, 16.92], [3.43, 3.81, 17.97], [1.85, 1.07, 17.97], [5.02, 1.07, 17.97], [5.15, 2.97, 19.33], [1.72, 2.97, 19.33], [-0.0, 5.94, 19.33], [-0.0, 2.13, 20.69], [1.59, 4.88, 20.69], [5.28, 4.88, 20.69], [-0.0, 3.96, 21.75], [3.43, 1.98, 22.27], [-0.0, 3.96, 23.65], [3.43, 1.98, 24.18], [3.44, 3.82, 25.22], [1.83, 1.06, 25.19], [5.03, 1.07, 25.21], [5.14, 2.95, 26.57], [1.73, 2.95, 26.55], [0.0, 5.92, 26.65], [0.01, 2.03, 27.82], [1.6, 4.82, 27.99], [5.31, 4.81, 28.04], [0.05, 3.78, 28.96], [0.19, 3.36, 30.84], [6.86, 7.92, 7.75], [0.0, 7.93, 9.65], [0.0, 9.76, 10.72], [5.27, 7.01, 10.72], [1.59, 7.01, 10.72], [1.72, 8.92, 12.08], [5.14, 8.92, 12.07], [3.43, 0.0, 12.07], [3.43, 8.07, 13.42], [5.02, 10.82, 13.42], [1.84, 10.82, 13.43], [3.43, 9.91, 14.49], [-0.0, 7.92, 15.01], [3.43, 9.91, 16.39], [-0.0, 7.92, 16.92], [6.86, 9.76, 17.97], [5.28, 7.01, 17.97], [1.59, 7.01, 17.97], [1.72, 8.92, 19.33], [5.15, 8.92, 19.33], [3.43, 0.0, 19.33], [3.43, 8.07, 20.69], [5.02, 10.82, 20.69], [1.85, 10.82, 20.69], [3.43, 9.91, 21.75], [-0.0, 7.92, 22.27], [3.43, 9.91, 23.65], [-0.0, 7.92, 24.18], [6.86, 9.74, 25.26], [5.29, 7.0, 25.3], [1.57, 7.0, 25.29], [1.7, 8.92, 26.62], [5.14, 8.93, 26.63], [3.42, 0.03, 26.54], [3.42, 8.17, 28.07], [5.03, 10.88, 27.91], [1.79, 10.88, 27.87], [3.4, 10.11, 28.96], [3.3, 10.6, 30.82], [5.13, 0.99, 52.37], [1.69, 9.91, 52.65], [4.06, 11.32, 52.71], [6.2, 8.49, 52.73], [2.54, 11.37, 51.66], [0.85, 8.46, 51.66], [3.78, 1.53, 51.05], [6.48, 0.47, 51.04], [3.04, 10.36, 50.13], [0.33, 9.48, 50.13], [4.26, 2.51, 49.52], [5.98, 11.37, 49.52], [2.69, 2.24, 48.57], [0.68, 11.64, 48.56], [5.12, 1.0, 48.53], [1.69, 9.92, 48.47], [1.68, 1.0, 47.26], [5.13, 9.93, 47.2], [0.7, 8.68, 47.11], [2.68, 11.15, 47.11], [5.99, 8.46, 46.16], [4.25, 11.38, 46.16], [0.34, 0.6, 45.65], [3.02, 1.4, 45.65], [6.45, 9.54, 44.7], [3.81, 10.27, 44.71], [0.83, 11.41, 44.19], [2.54, 2.48, 44.18], [6.11, 11.71, 43.26], [4.13, 2.17, 43.26], [1.68, 1.0, 43.15], [5.12, 9.91, 43.08], [5.12, 0.99, 41.93], [1.69, 9.92, 41.86], [4.12, 11.09, 41.75], [6.12, 8.74, 41.75], [2.54, 11.4, 40.83], [0.84, 8.43, 40.83], [3.81, 1.36, 40.3], [6.45, 0.63, 40.31], [3.03, 10.31, 39.37], [0.35, 9.51, 39.36], [4.25, 2.46, 38.85], [5.99, 11.42, 38.85], [2.68, 2.23, 37.9], [0.7, 11.65, 37.9], [5.12, 1.0, 37.8], [1.69, 9.92, 37.75], [1.68, 1.0, 36.5], [5.15, 9.94, 36.48], [0.66, 8.67, 36.5], [2.69, 11.14, 36.41], [6.0, 8.4, 35.47], [4.28, 11.42, 35.48], [0.31, 0.54, 34.86], [3.04, 1.46, 34.86], [6.56, 9.37, 33.97], [3.86, 10.4, 33.96], [0.9, 11.4, 33.35], [2.49, 2.48, 33.34], [6.29, 11.38, 32.24], [3.98, 2.48, 32.25], [1.69, 1.0, 32.37], [5.18, 9.82, 32.57], [5.13, 6.94, 52.37], [1.69, 3.97, 52.65], [4.06, 5.38, 52.71], [6.2, 2.55, 52.73], [2.54, 5.42, 51.66], [0.85, 2.52, 51.66], [3.78, 7.47, 51.05], [6.48, 6.42, 51.04], [3.04, 4.41, 50.13], [0.33, 3.53, 50.13], [4.26, 8.46, 49.52], [5.98, 5.43, 49.52], [2.69, 8.18, 48.57], [0.68, 5.7, 48.56], [5.12, 6.95, 48.53], [1.69, 3.97, 48.47], [1.68, 6.94, 47.26], [5.13, 3.98, 47.2], [0.7, 2.74, 47.11], [2.68, 5.21, 47.11], [5.99, 2.51, 46.16], [4.25, 5.44, 46.16], [0.34, 6.54, 45.65], [3.02, 7.34, 45.65], [6.45, 3.6, 44.7], [3.81, 4.33, 44.71], [0.83, 5.46, 44.19], [2.54, 8.42, 44.18], [6.11, 5.77, 43.26], [4.13, 8.11, 43.26], [1.68, 6.94, 43.15], [5.12, 3.97, 43.08], [5.12, 6.94, 41.93], [1.69, 3.97, 41.86], [4.12, 5.14, 41.75], [6.12, 2.79, 41.75], [2.54, 5.45, 40.83], [0.84, 2.48, 40.83], [3.81, 7.3, 40.3], [6.45, 6.57, 40.31], [3.03, 4.37, 39.37], [0.35, 3.57, 39.36], [4.25, 8.4, 38.85], [5.99, 5.48, 38.85], [2.68, 8.18, 37.9], [0.7, 5.71, 37.9], [5.12, 6.94, 37.8], [1.69, 3.97, 37.75], [1.69, 6.94, 36.57], [5.1, 3.96, 36.48], [0.68, 2.74, 36.43], [2.71, 5.21, 36.49], [5.97, 2.46, 35.48], [4.24, 5.48, 35.47], [0.36, 6.53, 34.99], [3.0, 7.36, 34.97], [6.4, 3.47, 33.96], [3.69, 4.49, 33.97], [0.74, 5.55, 33.4], [2.63, 8.35, 33.39], [5.97, 5.79, 32.59], [4.25, 8.1, 32.56], [1.67, 6.96, 32.41], [5.08, 4.04, 32.58]], "relaxed_positions_A": [[3.43, 1.98, 7.75], [3.43, 1.99, 9.65], [3.43, 3.82, 10.72], [1.84, 1.07, 10.72], [5.02, 1.07, 10.72], [5.15, 2.98, 12.08], [1.71, 2.98, 12.07], [6.86, 5.94, 12.07], [0.0, 2.13, 13.42], [1.58, 4.88, 13.42], [5.28, 4.88, 13.43], [0.0, 3.96, 14.49], [3.43, 1.98, 15.01], [0.0, 3.96, 16.39], [3.43, 1.98, 16.92], [3.43, 3.81, 17.97], [1.85, 1.07, 17.97], [5.02, 1.07, 17.97], [5.15, 2.97, 19.33], [1.72, 2.97, 19.33], [0.0, 5.94, 19.33], [0.0, 2.13, 20.69], [1.59, 4.88, 20.69], [5.28, 4.88, 20.69], [0.0, 3.96, 21.75], [3.43, 1.98, 22.27], [0.0, 3.96, 23.65], [3.43, 1.98, 24.18], [3.44, 3.83, 25.21], [1.83, 1.06, 25.17], [5.04, 1.07, 25.19], [5.16, 2.96, 26.56], [1.72, 2.96, 26.54], [0.0, 5.91, 26.65], [0.01, 2.05, 27.82], [1.6, 4.81, 27.98], [5.31, 4.8, 28.04], [0.05, 3.78, 29.0], [0.2, 3.37, 30.85], [6.86, 7.92, 7.75], [0.0, 7.93, 9.65], [0.0, 9.76, 10.72], [5.27, 7.01, 10.72], [1.59, 7.01, 10.72], [1.72, 8.92, 12.08], [5.14, 8.92, 12.07], [3.43, 0.0, 12.07], [3.43, 8.07, 13.42], [5.02, 10.82, 13.42], [1.84, 10.82, 13.43], [3.43, 9.91, 14.49], [0.0, 7.92, 15.01], [3.43, 9.91, 16.39], [0.0, 7.92, 16.92], [6.86, 9.76, 17.97], [5.28, 7.01, 17.97], [1.59, 7.01, 17.97], [1.72, 8.92, 19.33], [5.15, 8.92, 19.33], [3.43, 0.0, 19.33], [3.43, 8.07, 20.69], [5.02, 10.82, 20.69], [1.85, 10.82, 20.69], [3.43, 9.91, 21.75], [0.0, 7.92, 22.27], [3.43, 9.91, 23.65], [0.0, 7.92, 24.18], [6.85, 9.75, 25.25], [5.29, 7.0, 25.29], [1.57, 6.99, 25.28], [1.71, 8.93, 26.61], [5.14, 8.94, 26.63], [3.43, 0.02, 26.52], [3.42, 8.18, 28.07], [5.03, 10.88, 27.91], [1.8, 10.88, 27.86], [3.39, 10.12, 29.0], [3.28, 10.63, 30.83], [5.13, 1.0, 52.44], [1.69, 9.92, 52.73], [4.06, 11.33, 52.79], [6.2, 8.5, 52.8], [2.54, 11.37, 51.74], [0.85, 8.47, 51.73], [3.78, 1.54, 51.12], [6.48, 0.48, 51.11], [3.04, 10.36, 50.2], [0.33, 9.49, 50.21], [4.26, 2.52, 49.59], [5.98, 11.38, 49.6], [2.69, 2.25, 48.64], [0.68, 11.65, 48.63], [5.12, 1.01, 48.61], [1.69, 9.92, 48.54], [1.69, 1.01, 47.34], [5.13, 9.94, 47.28], [0.7, 8.69, 47.18], [2.68, 11.16, 47.19], [5.99, 8.47, 46.24], [4.25, 11.39, 46.23], [0.34, 0.6, 45.73], [3.02, 1.41, 45.72], [6.45, 9.55, 44.77], [3.81, 10.28, 44.78], [0.84, 11.42, 44.26], [2.55, 2.49, 44.26], [6.11, 11.72, 43.34], [4.13, 2.17, 43.34], [1.69, 1.01, 43.22], [5.12, 9.92, 43.16], [5.12, 1.0, 42.0], [1.69, 9.92, 41.93], [4.13, 11.09, 41.83], [6.12, 8.75, 41.82], [2.54, 11.41, 40.9], [0.84, 8.44, 40.9], [3.81, 1.37, 40.38], [6.45, 0.63, 40.38], [3.03, 10.32, 39.44], [0.35, 9.52, 39.44], [4.25, 2.47, 38.92], [6.0, 11.43, 38.92], [2.68, 2.24, 37.97], [0.7, 11.66, 37.97], [5.13, 1.01, 37.88], [1.69, 9.92, 37.82], [1.69, 1.01, 36.58], [5.14, 9.94, 36.55], [0.66, 8.68, 36.57], [2.69, 11.15, 36.46], [6.0, 8.41, 35.57], [4.28, 11.41, 35.55], [0.33, 0.56, 34.88], [3.06, 1.46, 34.88], [6.56, 9.38, 34.07], [3.86, 10.4, 34.03], [0.9, 11.41, 33.4], [2.48, 2.47, 33.39], [6.3, 11.36, 32.28], [3.95, 2.54, 32.27], [1.71, 0.99, 32.4], [5.2, 9.81, 32.69], [5.13, 6.95, 52.44], [1.69, 3.98, 52.73], [4.06, 5.38, 52.79], [6.2, 2.56, 52.8], [2.54, 5.43, 51.74], [0.85, 2.53, 51.73], [3.78, 7.48, 51.12], [6.48, 6.42, 51.11], [3.04, 4.42, 50.2], [0.33, 3.54, 50.21], [4.26, 8.46, 49.59], [5.98, 5.44, 49.6], [2.69, 8.19, 48.64], [0.68, 5.71, 48.63], [5.12, 6.95, 48.61], [1.69, 3.98, 48.54], [1.69, 6.95, 47.34], [5.13, 3.99, 47.28], [0.7, 2.75, 47.18], [2.68, 5.21, 47.19], [5.99, 2.52, 46.24], [4.25, 5.45, 46.23], [0.34, 6.55, 45.73], [3.02, 7.35, 45.72], [6.45, 3.61, 44.77], [3.81, 4.34, 44.78], [0.84, 5.47, 44.26], [2.55, 8.43, 44.26], [6.11, 5.78, 43.34], [4.13, 8.12, 43.34], [1.69, 6.95, 43.22], [5.12, 3.98, 43.16], [5.12, 6.95, 42.0], [1.69, 3.98, 41.93], [4.13, 5.15, 41.83], [6.12, 2.8, 41.82], [2.54, 5.46, 40.9], [0.84, 2.49, 40.9], [3.81, 7.31, 40.38], [6.45, 6.58, 40.38], [3.03, 4.38, 39.44], [0.35, 3.58, 39.44], [4.25, 8.41, 38.92], [6.0, 5.49, 38.92], [2.68, 8.18, 37.97], [0.7, 5.72, 37.97], [5.13, 6.95, 37.88], [1.69, 3.98, 37.82], [1.69, 6.95, 36.65], [5.11, 3.96, 36.55], [0.7, 2.76, 36.46], [2.72, 5.23, 36.58], [5.97, 2.48, 35.55], [4.24, 5.48, 35.57], [0.37, 6.53, 35.02], [3.02, 7.36, 35.0], [6.38, 3.49, 34.03], [3.66, 4.5, 34.08], [0.75, 5.56, 33.45], [2.61, 8.35, 33.45], [6.01, 5.77, 32.59], [4.19, 8.15, 32.54], [1.67, 6.95, 32.45], [5.03, 4.09, 32.7]], "largest_force_eV_per_A": 0.044}, "run_times": ["structure search with the learned potential PET-MAD and D3 (206 atoms): 779 s on 16 vCPUs (AMD EPYC).", "r²SCAN+rVV10 potentials and edges of a bulk crystal in our DFT code, 2 runs (13 to 32 atoms): 8 to 12 s each on 16 vCPUs (AMD EPYC, Intel Xeon).", "HSE06 band edges of a bulk crystal in our DFT code (13 atoms): 12 s on 16 vCPUs (AMD EPYC).", "HSE06 band edges of a bulk crystal in our DFT code (32 atoms): 12 s on 60 vCPUs (AMD EPYC).", "r²SCAN+rVV10 relaxation of a slab in our DFT code, 3 runs (78 to 206 atoms): 43 to 676 s each on 16 vCPUs (AMD EPYC).", "r²SCAN+rVV10 single point of a slab in our DFT code, 3 runs (78 to 206 atoms): 57 to 337 s each on 16 vCPUs (AMD EPYC)."]}